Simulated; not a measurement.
{"material": "amorphous La₄₆Si₃₀Al₂₄ oxide", "family": "silicate, aluminate and oxynitride glasses", "design": {"Al": 24, "Mg": 0, "Sr": 0, "La": 46, "Y": 0, "Sc": 0, "Ta": 0, "Ti": 0, "nitrogen": 0}, "nominal_atomic_percent": {"La": 17.36, "Si": 11.32, "Al": 9.06, "O": 62.26}, "method": "One small cell of this glass, which a learned potential quenched from the melt. r²SCAN in the DFT code relaxed the atoms without spin, in a cell whose volume the potential had set, and HSE06 was run on the result. A gap lies between a cell's highest filled and lowest empty levels at Γ, so tail and defect states count. The formation energy is from the elements' crystals and O₂ and N₂ molecules, with no correction. The quench is many orders of magnitude faster than any real melt's, and the glass has no hydrogen or pores, so a deposited film may be denser or lighter. This composition may crystallise or unmix when it is really melted.", "check_against_measurements": "None of these values has been checked against measurements.", "atoms_in_the_cell": {"Al": 7, "La": 13, "O": 48, "Si": 9}, "shows_crystalline_order": false, "formation_energy_ev_per_atom": -3.354, "r2scan_gap_ev": 4.583, "hse06_gap_ev": 5.759, "relaxation": {"converged": true, "steps": 6, "energy_change_ev": -0.109, "largest_force_left_ev_per_angstrom": 0.033}, "structure_from_the_learned_potential": {"cubic_cell_side_angstrom": 10.385, "positions_angstrom": {"Al": [[3.03, 5.53, 2.241], [3.509, 2.541, 0.927], [0.139, 1.667, 0.958], [7.659, 8.318, 3.211], [1.933, 2.606, 6.0], [5.477, 0.803, 9.434], [1.253, 7.129, 0.096]], "La": [[5.779, 6.791, 0.16], [3.582, 10.118, 5.429], [0.978, 10.038, 8.202], [0.774, 7.713, 3.933], [8.176, 2.026, 8.594], [6.519, 6.33, 6.552], [1.387, 3.99, 9.624], [6.432, 0.856, 2.275], [2.951, 6.111, 6.968], [9.986, 4.721, 6.191], [9.971, 0.794, 4.361], [8.945, 9.154, 0.347], [2.849, 9.785, 1.51]], "O": [[10.106, 9.132, 5.843], [9.369, 8.858, 8.306], [4.697, 10.17, 8.25], [7.404, 8.876, 6.502], [8.255, 0.928, 6.444], [4.777, 4.578, 7.461], [1.123, 8.897, 0.041], [5.713, 0.38, 5.449], [3.981, 8.486, 10.169], [5.657, 3.861, 4.26], [8.072, 4.362, 3.035], [5.031, 7.408, 8.097], [4.566, 0.998, 0.558], [8.856, 6.834, 6.447], [7.14, 0.311, 9.812], [0.462, 2.811, 5.035], [9.331, 4.459, 8.686], [1.706, 3.863, 7.224], [1.914, 1.646, 0.986], [5.853, 2.387, 8.646], [4.051, 7.444, 5.052], [10.176, 1.304, 9.622], [4.596, 9.184, 3.167], [1.803, 6.758, 1.776], [3.523, 2.944, 9.424], [7.562, 6.531, 8.912], [1.808, 0.946, 6.546], [7.654, 2.045, 3.988], [4.462, 6.638, 2.381], [8.071, 5.122, 0.6], [4.295, 2.414, 2.593], [6.991, 8.731, 1.621], [7.778, 9.848, 4.147], [3.194, 4.669, 3.769], [9.266, 7.869, 2.798], [6.447, 7.33, 4.038], [2.792, 8.617, 7.583], [1.79, 9.813, 3.714], [5.391, 4.688, 10.006], [9.963, 3.352, 1.233], [1.141, 6.253, 5.591], [2.043, 6.162, 9.243], [3.452, 2.435, 5.104], [9.944, 6.667, 10.185], [2.856, 4.228, 1.116], [9.713, 0.5, 1.952], [7.463, 2.576, 1.067], [7.729, 4.256, 5.687]], "Si": [[8.986, 8.409, 6.793], [7.218, 10.312, 5.665], [4.123, 8.683, 8.553], [4.864, 7.63, 3.647], [8.391, 3.799, 1.521], [4.126, 3.354, 3.933], [4.869, 3.712, 8.84], [7.277, 3.581, 4.269], [8.761, 5.707, 9.607]]}}, "structure_relaxed_by_dft": {"cubic_cell_side_angstrom": 10.385, "positions_angstrom": {"Al": [[3.055, 5.515, 2.261], [3.505, 2.535, 0.918], [0.106, 1.677, 0.938], [7.666, 8.341, 3.193], [1.932, 2.599, 6.02], [5.459, 0.785, 9.408], [1.31, 7.141, 0.108]], "La": [[5.735, 6.726, 0.163], [3.602, 10.112, 5.462], [0.997, 10.058, 8.234], [0.768, 7.687, 3.899], [8.15, 2.046, 8.606], [6.522, 6.368, 6.547], [1.368, 4.025, 9.642], [6.505, 0.886, 2.213], [2.943, 6.083, 6.934], [9.979, 4.699, 6.168], [10.011, 0.781, 4.348], [8.956, 9.105, 0.356], [2.861, 9.811, 1.565]], "O": [[10.122, 9.091, 5.816], [9.408, 8.864, 8.299], [4.64, 10.14, 8.263], [7.43, 8.892, 6.5], [8.307, 0.939, 6.419], [4.769, 4.569, 7.438], [1.126, 8.907, 0.098], [5.729, 0.389, 5.529], [3.94, 8.453, 10.184], [5.622, 3.86, 4.195], [8.064, 4.387, 3.029], [5.023, 7.386, 8.125], [4.57, 1.016, 0.537], [8.847, 6.828, 6.484], [7.124, 0.317, 9.806], [0.466, 2.796, 5.041], [9.3, 4.496, 8.681], [1.679, 3.877, 7.233], [1.888, 1.651, 0.966], [5.818, 2.351, 8.597], [4.144, 7.384, 5.114], [10.153, 1.326, 9.597], [4.584, 9.157, 3.229], [1.846, 6.755, 1.791], [3.491, 2.942, 9.391], [7.59, 6.641, 8.99], [1.796, 0.931, 6.545], [7.625, 2.076, 3.963], [4.489, 6.613, 2.426], [8.07, 5.163, 0.608], [4.223, 2.345, 2.618], [6.995, 8.779, 1.614], [7.771, 9.869, 4.14], [3.152, 4.635, 3.777], [9.273, 7.917, 2.749], [6.491, 7.331, 4.038], [2.771, 8.574, 7.594], [1.786, 9.816, 3.726], [5.409, 4.625, 9.982], [9.963, 3.376, 1.227], [1.126, 6.227, 5.569], [2.081, 6.161, 9.243], [3.46, 2.435, 5.144], [10.003, 6.638, 10.198], [2.915, 4.239, 1.104], [9.653, 0.508, 1.914], [7.478, 2.618, 1.015], [7.681, 4.31, 5.647]], "Si": [[9.005, 8.413, 6.795], [7.241, 10.334, 5.666], [4.097, 8.645, 8.572], [4.9, 7.609, 3.681], [8.396, 3.837, 1.515], [4.094, 3.324, 3.933], [4.849, 3.684, 8.801], [7.238, 3.61, 4.247], [8.774, 5.742, 9.622]]}}, "run_times": ["a learned potential's quench at 7 K/ps in LAMMPS, 4 melts to a run, 4 runs (400 to 403 atoms): 3,767 to 4,272 s each on 4 vCPUs (AMD EPYC).", "a learned potential's quench of 6 small cells in LAMMPS (82 atoms): 249 s on 4 vCPUs (AMD EPYC).", "r²SCAN relaxation, 6 runs (77 to 82 atoms): 39 to 71 s each on 16 vCPUs (AMD EPYC, Intel Xeon).", "r²SCAN single point, 6 runs (77 to 82 atoms): 8 to 17 s each on 16 vCPUs (AMD EPYC, Intel Xeon).", "HSE06 single point, 6 runs (77 to 82 atoms): 15 to 27 s each on 16 vCPUs (AMD EPYC, Intel Xeon)."]}